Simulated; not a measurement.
{"series": "Thermal ALD on Ni₂Al₃(10-11) from Ni(tmeda)Cl2", "what_changes": "the co-reactant", "about": "These values are gathered from the members' own records, and the series may have further members that aren't given here. A pair of members is compared in the methods that have both. The methods disagree on it if two put it in opposite orders, each by more than any stated margin, and it's otherwise too close to tell if one is within that margin. Signs are counted likewise. A percentage is null where the mean size is within the margin. Agreement between methods doesn't show that they're right.", "quantities": [{"quantity": "the lowest temperature at which the film grows, limited or not, in K", "methods_and_checks": ["Our own mean-field simulations of thermal ALD on one face of the film, every 25 °C from 50 to 650 °C, with rate constants from plane-wave DFT: rev-vdW-DF2's structures and vibrations, and each functional's single points. Doses are 10 Pa of the precursor for 2 s and 100 Pa of each co-reactant for 10 s. optB88-vdW is close kin to rev-vdW-DF2, and RPBE has no dispersion, which can give a molecule a false barrier to landing. The model has only the film's own surface and buries free carbon only where a quantity says so, so it can miss the decomposition that ends a real window. It assumes that by-products never return, so that an uphill cycle can run, that a dose of Si or B limits itself, and that just one layer of a compound film can react in a cycle, and mixes freely. It also assumes that H and a co-reactant's own species don't crowd the precursor's, though in DFT's layers they do. Many windows rest on that, so a note gives rev-vdW-DF2's value with shared crowding where it differs. Each cycle has its own list of steps, whose choice can change a carbon-bearing precursor's growth hundreds of times, and decide whether there is any. A full layer can jam, since a step's products need their whole size in it, which can give a false lack of growth. Growth can be very sensitive to those sizes: making one residue 7% smaller cut one cycle's a hundredfold, and giving fragments that differ only in H their own sizes, in place of one, moved some onsets by over 200 K, in several functionals alike. Growth counts as the film's where it's near its composition, the precursor doesn't go on depositing with its residues, and no one foreign solid stays favoured, with over one atom a nm² of its foreign elements on the face, through all the doses (in unlimited growth, the precursor's) of the last cycle, or of most of the last ones where they swing. One usually is after some dose, so a real film may be impure. Growth doesn't count as self-limited where a longer dose of the precursor, or of a co-reactant with Al or Zn, was found to raise the deposit steeply, to several layers. All four functionals put every checked deposition from a halide, a carbonyl or RuO4 too far uphill, by about half of its enthalpy's mean size, so a lack of growth, or etching, may be false even where they agree. This model missed our pass mark against published processes (70% of each outcome right, and temperatures within 50 K, better than guessing their median and 75% in order). So did an earlier version, whose cases guided its changes. It ran at its own doses, on flat faces, and is fitted to no case, but wasn't built blind to any. Growth counted, self-limited or not, at any temperature that the paper tried, unless one foreign solid stayed favoured. The figures are rev-vdW-DF2's. Its new cases are too few for a pass. Of 6 processes that grew the metal, it grew it in 3, but all of those are just old cases with one more dose. In 6 that grew an oxide or a nitride, it grew no metal, but nothing else either. For 7 precursors, its temperatures of decomposition were a mean 219 K from the published ones (42% of the absolute temperature; +162 K with its sign), or 120 K (23%; +40 K) if their carbon can become graphite, against 85 K for guessing their median. Many of the published ones are only upper bounds, and one is disputed. On the old cases, which are no test of the changes, it grew the metal in 19 of the 24 that did (RPBE in 4, and rev-vdW-DF2 in 2 if every adsorbate crowds every other), and wrongly in 3 of the 11 that didn't. It was off by 78 K (16%; +58 K) in 18 lowest reported temperatures of growth, against 47 K for guessing, and by 267 K (50%; +255 K) in 8 of decomposition, or 126 K (24%; +37 K) with graphite, against 86 K. Temperatures outside 50 to 650 °C count as those ends, and without graphite 9 of the 15 precursors didn't decompose below 650 °C. Most of the processes that grew the metal burn the ligands of Ru, Rh or Ir, and none confirms the model's growth from a chloride, or of a silicide or an aluminide. The model also missed our pass mark on published processes for Co, Cu, Ni, Pt, W and four nitrides, with no silicide or aluminide among them. They were listed beforehand, but the model was then changed after runs on closely related cycles, and a few weren't calculated. In rev-vdW-DF2 it grew the metal in 13 of 15 that did (7 if every adsorbate crowds every other, and 4 in RPBE), though two of those were only a Cu precursor's own decomposition. The count stayed at 13 until more of nitrogen's steps were added, which made it 14, but that came after these results had been seen, so the gain is no test. It grew the metal in just 2 of 12 more that had been set aside as poorer tests. It grew a conducting nitride in 2 of 10 that did, and only from 450 °C. Of 28 that gave an oxide, another nitride or nothing, it wrongly grew the conductor in 11 (4 with that crowding), and nothing in 14. With O₂ or O₃ as the only co-reactant, all 12 processes of Co, Cu, Ni and W really gave oxides, but it gave the metal in 7. It was off by a mean 122 K (23% of the absolute temperature; +89 K with its sign) in 11 lowest reported temperatures of growth, most of all on the nitrides, against 79 K for guessing their median. In 11 temperatures of decomposition, many only bounds and none on Cu or Ni, it was off by 264 K (51%; +264 K), or 135 K (26%; +84 K) with graphite, against 66 K. Those figures count as 650 °C the 2 that didn't grow below that, and the 7 that didn't decompose (1 with graphite)."], "members": [{"member": "Al(C2H5)3", "note": "None up to 923 K in rev-vdW-DF2 and r²SCAN+rVV10. The cycles already deposit from 448 K in rev-vdW-DF2 (solid C) and 473 K in r²SCAN+rVV10 (solid C), and only the favouring of that solid keeps this from counting. How much of it would form wasn't calculated. As the precursor lands, a ligand already lets go of much of its hold on the metal, so its binding includes that, and its first barriers aren't those of the whole molecule. Whether a search finds such a form is partly chance, and can make similar precursors' binding differ by over 2 eV. The precursor's carbon has no sink in the model's main runs, so any that stays shuts the face, and limits the growth by assumption. A lack of deposition by the precursor alone, or a window's upper end, is therefore no sign that it's stable. In the other limit, if its carbon can also become graphite with no barrier, which may be too easy, the precursor alone still stops up to 650 °C in rev-vdW-DF2. Other residues, or fragments that don't reach bare C, can still shut the face, so that is no sign of stability either. Each functional takes free Ni(tmeda)Cl2 at its own lowest spin, with 0 unpaired electrons in rev-vdW-DF2, but 2 in r²SCAN+rVV10 and 2 in RPBE. On the face they all began from rev-vdW-DF2's spin, so one that favours another may bind it too weakly, by up to several tenths of an eV. Growth counts as self-limited at 225 °C in r²SCAN+rVV10, but may not be saturated, since at up to 100 K less the deposit rises steeply with a longer dose. At 200 °C in rev-vdW-DF2 the cycles don't settle, but swing, and their mean is given. Such swings need the model's uniform layer, and may not be real. In rev-vdW-DF2 at 150 to 225 °C a dose converts or removes nearly all of the main solid in the one layer within reach, so with a deeper reach it might go on. Near or below the simulated amounts of C*, DFT's layers rebuild the face or react, so their saturation is unsure, and a real face may go on reacting.", "optB88-vdW": 448.0, "RPBE": 473.0}, {"member": "Al(CH3)2Cl and then H2", "note": "None up to 923 K in rev-vdW-DF2, r²SCAN+rVV10, optB88-vdW and RPBE. In rev-vdW-DF2 it may lie at a temperature above 673 K whose equations couldn't be integrated. With shared crowding, 823 K. The cycles already deposit from 548 K in rev-vdW-DF2 (solid C), 548 K in optB88-vdW (solid C) and 698 K in RPBE (solid C), and only the favouring of that solid keeps this from counting. How much of it would form wasn't calculated. As the precursor lands, a ligand already lets go of much of its hold on the metal, so its binding includes that, and its first barriers aren't those of the whole molecule. Whether a search finds such a form is partly chance, and can make similar precursors' binding differ by over 2 eV. The precursor's carbon has no sink in the model's main runs, so any that stays shuts the face, and limits the growth by assumption. A lack of deposition by the precursor alone, or a window's upper end, is therefore no sign that it's stable. In the other limit, if its carbon can also become graphite with no barrier, which may be too easy, the precursor alone still stops up to 650 °C in rev-vdW-DF2. Other residues, or fragments that don't reach bare C, can still shut the face, so that is no sign of stability either. Each functional takes free Ni(tmeda)Cl2 at its own lowest spin, with 0 unpaired electrons in rev-vdW-DF2, but 2 in r²SCAN+rVV10 and 2 in RPBE. On the face they all began from rev-vdW-DF2's spin, so one that favours another may bind it too weakly, by up to several tenths of an eV. At 275 °C in optB88-vdW the cycles don't settle, but swing, and their mean is given. Such swings need the model's uniform layer, and may not be real. In rev-vdW-DF2 at 325 to 400 °C a dose converts or removes nearly all of the main solid in the one layer within reach, so with a deeper reach it might go on."}, {"member": "Al(CH3)3", "note": "None up to 923 K in rev-vdW-DF2, r²SCAN+rVV10, optB88-vdW and RPBE. As the precursor lands, a ligand already lets go of much of its hold on the metal, so its binding includes that, and its first barriers aren't those of the whole molecule. Whether a search finds such a form is partly chance, and can make similar precursors' binding differ by over 2 eV. The precursor's carbon has no sink in the model's main runs, so any that stays shuts the face, and limits the growth by assumption. A lack of deposition by the precursor alone, or a window's upper end, is therefore no sign that it's stable. In the other limit, if its carbon can also become graphite with no barrier, which may be too easy, the precursor alone still stops up to 650 °C in rev-vdW-DF2. Other residues, or fragments that don't reach bare C, can still shut the face, so that is no sign of stability either. Each functional takes free Ni(tmeda)Cl2 at its own lowest spin, with 0 unpaired electrons in rev-vdW-DF2, but 2 in r²SCAN+rVV10 and 2 in RPBE. On the face they all began from rev-vdW-DF2's spin, so one that favours another may bind it too weakly, by up to several tenths of an eV. In rev-vdW-DF2 at 250 °C a dose converts or removes nearly all of the main solid in the one layer within reach, so with a deeper reach it might go on. Near or below the simulated amounts of C*, DFT's layers rebuild the face or react, so their saturation is unsure, and a real face may go on reacting."}, {"member": "Al(CH3)3 and then H2", "note": "None up to 923 K in rev-vdW-DF2, r²SCAN+rVV10, optB88-vdW and RPBE. The cycles already deposit from 548 K in rev-vdW-DF2 (solid C) and 573 K in optB88-vdW (solid C), and only the favouring of that solid keeps this from counting. How much of it would form wasn't calculated. As the precursor lands, a ligand already lets go of much of its hold on the metal, so its binding includes that, and its first barriers aren't those of the whole molecule. Whether a search finds such a form is partly chance, and can make similar precursors' binding differ by over 2 eV. The precursor's carbon has no sink in the model's main runs, so any that stays shuts the face, and limits the growth by assumption. A lack of deposition by the precursor alone, or a window's upper end, is therefore no sign that it's stable. In the other limit, if its carbon can also become graphite with no barrier, which may be too easy, the precursor alone still stops up to 650 °C in rev-vdW-DF2. Other residues, or fragments that don't reach bare C, can still shut the face, so that is no sign of stability either. Each functional takes free Ni(tmeda)Cl2 at its own lowest spin, with 0 unpaired electrons in rev-vdW-DF2, but 2 in r²SCAN+rVV10 and 2 in RPBE. On the face they all began from rev-vdW-DF2's spin, so one that favours another may bind it too weakly, by up to several tenths of an eV. In rev-vdW-DF2 at 325 to 400 °C a dose converts or removes nearly all of the main solid in the one layer within reach, so with a deeper reach it might go on."}, {"member": "Al(CH3CH(CH2)CH3)3", "note": "None up to 923 K in rev-vdW-DF2, optB88-vdW and RPBE. As the precursor lands, a ligand already lets go of much of its hold on the metal, so its binding includes that, and its first barriers aren't those of the whole molecule. Whether a search finds such a form is partly chance, and can make similar precursors' binding differ by over 2 eV. The precursor's carbon has no sink in the model's main runs, so any that stays shuts the face, and limits the growth by assumption. A lack of deposition by the precursor alone, or a window's upper end, is therefore no sign that it's stable. In the other limit, if its carbon can also become graphite with no barrier, which may be too easy, the precursor alone still stops up to 650 °C in rev-vdW-DF2. Other residues, or fragments that don't reach bare C, can still shut the face, so that is no sign of stability either. Each functional takes free Ni(tmeda)Cl2 at its own lowest spin, with 0 unpaired electrons in rev-vdW-DF2, but 2 in r²SCAN+rVV10 and 2 in RPBE. On the face they all began from rev-vdW-DF2's spin, so one that favours another may bind it too weakly, by up to several tenths of an eV. At 200 °C in rev-vdW-DF2 the cycles don't settle, but swing, and their mean is given. Such swings need the model's uniform layer, and may not be real. In rev-vdW-DF2 at 200 °C a dose converts or removes nearly all of the main solid in the one layer within reach, so with a deeper reach it might go on. Near or below the simulated amounts of C*, DFT's layers rebuild the face or react, so their saturation is unsure, and a real face may go on reacting.", "r²SCAN+rVV10": 348.0}, {"member": "Al(N(CH3)2)3 and then H2", "note": "None up to 923 K in rev-vdW-DF2, r²SCAN+rVV10, optB88-vdW and RPBE. The cycles already deposit from 648 K in rev-vdW-DF2 (solid C), 698 K in r²SCAN+rVV10 (solid C) and 698 K in RPBE (solid C), and only the favouring of that solid keeps this from counting. How much of it would form wasn't calculated. As the precursor lands, a ligand already lets go of much of its hold on the metal, so its binding includes that, and its first barriers aren't those of the whole molecule. Whether a search finds such a form is partly chance, and can make similar precursors' binding differ by over 2 eV. The precursor's carbon has no sink in the model's main runs, so any that stays shuts the face, and limits the growth by assumption. A lack of deposition by the precursor alone, or a window's upper end, is therefore no sign that it's stable. In the other limit, if its carbon can also become graphite with no barrier, which may be too easy, the precursor alone still stops up to 650 °C in rev-vdW-DF2. Other residues, or fragments that don't reach bare C, can still shut the face, so that is no sign of stability either. Each functional takes free Ni(tmeda)Cl2 at its own lowest spin, with 0 unpaired electrons in rev-vdW-DF2, but 2 in r²SCAN+rVV10 and 2 in RPBE. On the face they all began from rev-vdW-DF2's spin, so one that favours another may bind it too weakly, by up to several tenths of an eV. Growth counts as self-limited at 550 to 650 °C in rev-vdW-DF2; 625 to 650 °C in r²SCAN+rVV10, though it's unlimited at a lower temperature. Only thresholds tell the two apart, so it may still rise in step with the dose. Growth counts as self-limited at 475 and 525 to 550 °C in optB88-vdW, but may not be saturated, since at up to 100 K less the deposit rises steeply with a longer dose. At 400 °C in RPBE the cycles don't settle, but swing, and their mean is given. Such swings need the model's uniform layer, and may not be real. In rev-vdW-DF2 at 325 to 400 °C a dose converts or removes nearly all of the main solid in the one layer within reach, so with a deeper reach it might go on."}, {"member": "AlCl3 and then H2", "note": "None up to 923 K in rev-vdW-DF2, r²SCAN+rVV10, optB88-vdW and RPBE. As the precursor lands, a ligand already lets go of much of its hold on the metal, so its binding includes that, and its first barriers aren't those of the whole molecule. Whether a search finds such a form is partly chance, and can make similar precursors' binding differ by over 2 eV. The precursor's carbon has no sink in the model's main runs, so any that stays shuts the face, and limits the growth by assumption. A lack of deposition by the precursor alone, or a window's upper end, is therefore no sign that it's stable. In the other limit, if its carbon can also become graphite with no barrier, which may be too easy, the precursor alone still stops up to 650 °C in rev-vdW-DF2. Other residues, or fragments that don't reach bare C, can still shut the face, so that is no sign of stability either. Each functional takes free Ni(tmeda)Cl2 at its own lowest spin, with 0 unpaired electrons in rev-vdW-DF2, but 2 in r²SCAN+rVV10 and 2 in RPBE. On the face they all began from rev-vdW-DF2's spin, so one that favours another may bind it too weakly, by up to several tenths of an eV."}, {"member": "AlH(CH3)2", "note": "None up to 923 K in rev-vdW-DF2, r²SCAN+rVV10 and RPBE. Perhaps lower in optB88-vdW. With shared crowding, 348 K. As the precursor lands, a ligand already lets go of much of its hold on the metal, so its binding includes that, and its first barriers aren't those of the whole molecule. Whether a search finds such a form is partly chance, and can make similar precursors' binding differ by over 2 eV. The precursor's carbon has no sink in the model's main runs, so any that stays shuts the face, and limits the growth by assumption. A lack of deposition by the precursor alone, or a window's upper end, is therefore no sign that it's stable. In the other limit, if its carbon can also become graphite with no barrier, which may be too easy, the precursor alone still stops up to 650 °C in rev-vdW-DF2. Other residues, or fragments that don't reach bare C, can still shut the face, so that is no sign of stability either. Each functional takes free Ni(tmeda)Cl2 at its own lowest spin, with 0 unpaired electrons in rev-vdW-DF2, but 2 in r²SCAN+rVV10 and 2 in RPBE. On the face they all began from rev-vdW-DF2's spin, so one that favours another may bind it too weakly, by up to several tenths of an eV. In rev-vdW-DF2 at 375 to 400 °C a dose converts or removes nearly all of the main solid in the one layer within reach, so with a deeper reach it might go on.", "optB88-vdW": 323.0}, {"member": "AlH3(N(CH3)3)", "note": "None up to 923 K in rev-vdW-DF2, r²SCAN+rVV10, optB88-vdW and RPBE. The cycles already deposit from 348 K in r²SCAN+rVV10 (solid AlN) and 323 K in optB88-vdW (solid AlCl3), and only the favouring of that solid keeps this from counting. How much of it would form wasn't calculated. As the precursor lands, a ligand already lets go of much of its hold on the metal, so its binding includes that, and its first barriers aren't those of the whole molecule. Whether a search finds such a form is partly chance, and can make similar precursors' binding differ by over 2 eV. The precursor's carbon has no sink in the model's main runs, so any that stays shuts the face, and limits the growth by assumption. A lack of deposition by the precursor alone, or a window's upper end, is therefore no sign that it's stable. In the other limit, if its carbon can also become graphite with no barrier, which may be too easy, the precursor alone still stops up to 650 °C in rev-vdW-DF2. Other residues, or fragments that don't reach bare C, can still shut the face, so that is no sign of stability either. No calculated solid limits how fast AlHCl2 can leave, so that volatility is assumed. AlCl3 leaves as fast as its vapour pressure in the model allows at 50 °C in r²SCAN+rVV10; 50 to 75 °C in optB88-vdW. That rate is an upper bound, and the pressure can be several powers of ten off, so any etching, onset or end of growth there is unsure. Each functional takes free Ni(tmeda)Cl2 at its own lowest spin, with 0 unpaired electrons in rev-vdW-DF2, but 2 in r²SCAN+rVV10 and 2 in RPBE. On the face they all began from rev-vdW-DF2's spin, so one that favours another may bind it too weakly, by up to several tenths of an eV. In rev-vdW-DF2 at 100 to 150 and 200 to 400 °C a dose converts or removes nearly all of the main solid in the one layer within reach, so with a deeper reach it might go on."}, {"member": "AlI3 and then H2", "note": "None up to 923 K in rev-vdW-DF2, r²SCAN+rVV10, optB88-vdW and RPBE. As the precursor lands, a ligand already lets go of much of its hold on the metal, so its binding includes that, and its first barriers aren't those of the whole molecule. Whether a search finds such a form is partly chance, and can make similar precursors' binding differ by over 2 eV. The precursor's carbon has no sink in the model's main runs, so any that stays shuts the face, and limits the growth by assumption. A lack of deposition by the precursor alone, or a window's upper end, is therefore no sign that it's stable. In the other limit, if its carbon can also become graphite with no barrier, which may be too easy, the precursor alone still stops up to 650 °C in rev-vdW-DF2. Other residues, or fragments that don't reach bare C, can still shut the face, so that is no sign of stability either. Each functional takes free Ni(tmeda)Cl2 at its own lowest spin, with 0 unpaired electrons in rev-vdW-DF2, but 2 in r²SCAN+rVV10 and 2 in RPBE. On the face they all began from rev-vdW-DF2's spin, so one that favours another may bind it too weakly, by up to several tenths of an eV."}]}, {"quantity": "the width of the film's window of self-limited growth up to 400 °C, in K (25 for each temperature in it)", "methods_and_checks": ["Our own mean-field simulations of thermal ALD on one face of the film, every 25 °C from 50 to 650 °C, with rate constants from plane-wave DFT: rev-vdW-DF2's structures and vibrations, and each functional's single points. Doses are 10 Pa of the precursor for 2 s and 100 Pa of each co-reactant for 10 s. optB88-vdW is close kin to rev-vdW-DF2, and RPBE has no dispersion, which can give a molecule a false barrier to landing. The model has only the film's own surface and buries free carbon only where a quantity says so, so it can miss the decomposition that ends a real window. It assumes that by-products never return, so that an uphill cycle can run, that a dose of Si or B limits itself, and that just one layer of a compound film can react in a cycle, and mixes freely. It also assumes that H and a co-reactant's own species don't crowd the precursor's, though in DFT's layers they do. Many windows rest on that, so a note gives rev-vdW-DF2's value with shared crowding where it differs. Each cycle has its own list of steps, whose choice can change a carbon-bearing precursor's growth hundreds of times, and decide whether there is any. A full layer can jam, since a step's products need their whole size in it, which can give a false lack of growth. Growth can be very sensitive to those sizes: making one residue 7% smaller cut one cycle's a hundredfold, and giving fragments that differ only in H their own sizes, in place of one, moved some onsets by over 200 K, in several functionals alike. Growth counts as the film's where it's near its composition, the precursor doesn't go on depositing with its residues, and no one foreign solid stays favoured, with over one atom a nm² of its foreign elements on the face, through all the doses (in unlimited growth, the precursor's) of the last cycle, or of most of the last ones where they swing. One usually is after some dose, so a real film may be impure. Growth doesn't count as self-limited where a longer dose of the precursor, or of a co-reactant with Al or Zn, was found to raise the deposit steeply, to several layers. All four functionals put every checked deposition from a halide, a carbonyl or RuO4 too far uphill, by about half of its enthalpy's mean size, so a lack of growth, or etching, may be false even where they agree. This model missed our pass mark against published processes (70% of each outcome right, and temperatures within 50 K, better than guessing their median and 75% in order). So did an earlier version, whose cases guided its changes. It ran at its own doses, on flat faces, and is fitted to no case, but wasn't built blind to any. Growth counted, self-limited or not, at any temperature that the paper tried, unless one foreign solid stayed favoured. The figures are rev-vdW-DF2's. Its new cases are too few for a pass. Of 6 processes that grew the metal, it grew it in 3, but all of those are just old cases with one more dose. In 6 that grew an oxide or a nitride, it grew no metal, but nothing else either. For 7 precursors, its temperatures of decomposition were a mean 219 K from the published ones (42% of the absolute temperature; +162 K with its sign), or 120 K (23%; +40 K) if their carbon can become graphite, against 85 K for guessing their median. Many of the published ones are only upper bounds, and one is disputed. On the old cases, which are no test of the changes, it grew the metal in 19 of the 24 that did (RPBE in 4, and rev-vdW-DF2 in 2 if every adsorbate crowds every other), and wrongly in 3 of the 11 that didn't. It was off by 78 K (16%; +58 K) in 18 lowest reported temperatures of growth, against 47 K for guessing, and by 267 K (50%; +255 K) in 8 of decomposition, or 126 K (24%; +37 K) with graphite, against 86 K. Temperatures outside 50 to 650 °C count as those ends, and without graphite 9 of the 15 precursors didn't decompose below 650 °C. Most of the processes that grew the metal burn the ligands of Ru, Rh or Ir, and none confirms the model's growth from a chloride, or of a silicide or an aluminide. The model also missed our pass mark on published processes for Co, Cu, Ni, Pt, W and four nitrides, with no silicide or aluminide among them. They were listed beforehand, but the model was then changed after runs on closely related cycles, and a few weren't calculated. In rev-vdW-DF2 it grew the metal in 13 of 15 that did (7 if every adsorbate crowds every other, and 4 in RPBE), though two of those were only a Cu precursor's own decomposition. The count stayed at 13 until more of nitrogen's steps were added, which made it 14, but that came after these results had been seen, so the gain is no test. It grew the metal in just 2 of 12 more that had been set aside as poorer tests. It grew a conducting nitride in 2 of 10 that did, and only from 450 °C. Of 28 that gave an oxide, another nitride or nothing, it wrongly grew the conductor in 11 (4 with that crowding), and nothing in 14. With O₂ or O₃ as the only co-reactant, all 12 processes of Co, Cu, Ni and W really gave oxides, but it gave the metal in 7. It was off by a mean 122 K (23% of the absolute temperature; +89 K with its sign) in 11 lowest reported temperatures of growth, most of all on the nitrides, against 79 K for guessing their median. In 11 temperatures of decomposition, many only bounds and none on Cu or Ni, it was off by 264 K (51%; +264 K), or 135 K (26%; +84 K) with graphite, against 66 K. Those figures count as 650 °C the 2 that didn't grow below that, and the 7 that didn't decompose (1 with graphite)."], "members": [{"member": "Al(C2H5)3", "note": "As the precursor lands, a ligand already lets go of much of its hold on the metal, so its binding includes that, and its first barriers aren't those of the whole molecule. Whether a search finds such a form is partly chance, and can make similar precursors' binding differ by over 2 eV. The precursor's carbon has no sink in the model's main runs, so any that stays shuts the face, and limits the growth by assumption. A lack of deposition by the precursor alone, or a window's upper end, is therefore no sign that it's stable. In the other limit, if its carbon can also become graphite with no barrier, which may be too easy, the precursor alone still stops up to 650 °C in rev-vdW-DF2. Other residues, or fragments that don't reach bare C, can still shut the face, so that is no sign of stability either. Each functional takes free Ni(tmeda)Cl2 at its own lowest spin, with 0 unpaired electrons in rev-vdW-DF2, but 2 in r²SCAN+rVV10 and 2 in RPBE. On the face they all began from rev-vdW-DF2's spin, so one that favours another may bind it too weakly, by up to several tenths of an eV. Growth counts as self-limited at 225 °C in r²SCAN+rVV10, but may not be saturated, since at up to 100 K less the deposit rises steeply with a longer dose. At 200 °C in rev-vdW-DF2 the cycles don't settle, but swing, and their mean is given. Such swings need the model's uniform layer, and may not be real. In rev-vdW-DF2 at 150 to 225 °C a dose converts or removes nearly all of the main solid in the one layer within reach, so with a deeper reach it might go on. Near or below the simulated amounts of C*, DFT's layers rebuild the face or react, so their saturation is unsure, and a real face may go on reacting.", "rev-vdW-DF2": 0.0, "r²SCAN+rVV10": 0.0, "optB88-vdW": 0.0, "RPBE": 0.0}, {"member": "Al(CH3)2Cl and then H2", "note": "As the precursor lands, a ligand already lets go of much of its hold on the metal, so its binding includes that, and its first barriers aren't those of the whole molecule. Whether a search finds such a form is partly chance, and can make similar precursors' binding differ by over 2 eV. The precursor's carbon has no sink in the model's main runs, so any that stays shuts the face, and limits the growth by assumption. A lack of deposition by the precursor alone, or a window's upper end, is therefore no sign that it's stable. In the other limit, if its carbon can also become graphite with no barrier, which may be too easy, the precursor alone still stops up to 650 °C in rev-vdW-DF2. Other residues, or fragments that don't reach bare C, can still shut the face, so that is no sign of stability either. Each functional takes free Ni(tmeda)Cl2 at its own lowest spin, with 0 unpaired electrons in rev-vdW-DF2, but 2 in r²SCAN+rVV10 and 2 in RPBE. On the face they all began from rev-vdW-DF2's spin, so one that favours another may bind it too weakly, by up to several tenths of an eV. At 275 °C in optB88-vdW the cycles don't settle, but swing, and their mean is given. Such swings need the model's uniform layer, and may not be real. In rev-vdW-DF2 at 325 to 400 °C a dose converts or removes nearly all of the main solid in the one layer within reach, so with a deeper reach it might go on.", "rev-vdW-DF2": 0.0, "r²SCAN+rVV10": 0.0, "optB88-vdW": 0.0, "RPBE": 0.0}, {"member": "Al(CH3)3", "note": "As the precursor lands, a ligand already lets go of much of its hold on the metal, so its binding includes that, and its first barriers aren't those of the whole molecule. Whether a search finds such a form is partly chance, and can make similar precursors' binding differ by over 2 eV. The precursor's carbon has no sink in the model's main runs, so any that stays shuts the face, and limits the growth by assumption. A lack of deposition by the precursor alone, or a window's upper end, is therefore no sign that it's stable. In the other limit, if its carbon can also become graphite with no barrier, which may be too easy, the precursor alone still stops up to 650 °C in rev-vdW-DF2. Other residues, or fragments that don't reach bare C, can still shut the face, so that is no sign of stability either. Each functional takes free Ni(tmeda)Cl2 at its own lowest spin, with 0 unpaired electrons in rev-vdW-DF2, but 2 in r²SCAN+rVV10 and 2 in RPBE. On the face they all began from rev-vdW-DF2's spin, so one that favours another may bind it too weakly, by up to several tenths of an eV. In rev-vdW-DF2 at 250 °C a dose converts or removes nearly all of the main solid in the one layer within reach, so with a deeper reach it might go on. Near or below the simulated amounts of C*, DFT's layers rebuild the face or react, so their saturation is unsure, and a real face may go on reacting.", "rev-vdW-DF2": 0.0, "r²SCAN+rVV10": 0.0, "optB88-vdW": 0.0, "RPBE": 0.0}, {"member": "Al(CH3)3 and then H2", "note": "As the precursor lands, a ligand already lets go of much of its hold on the metal, so its binding includes that, and its first barriers aren't those of the whole molecule. Whether a search finds such a form is partly chance, and can make similar precursors' binding differ by over 2 eV. The precursor's carbon has no sink in the model's main runs, so any that stays shuts the face, and limits the growth by assumption. A lack of deposition by the precursor alone, or a window's upper end, is therefore no sign that it's stable. In the other limit, if its carbon can also become graphite with no barrier, which may be too easy, the precursor alone still stops up to 650 °C in rev-vdW-DF2. Other residues, or fragments that don't reach bare C, can still shut the face, so that is no sign of stability either. Each functional takes free Ni(tmeda)Cl2 at its own lowest spin, with 0 unpaired electrons in rev-vdW-DF2, but 2 in r²SCAN+rVV10 and 2 in RPBE. On the face they all began from rev-vdW-DF2's spin, so one that favours another may bind it too weakly, by up to several tenths of an eV. In rev-vdW-DF2 at 325 to 400 °C a dose converts or removes nearly all of the main solid in the one layer within reach, so with a deeper reach it might go on.", "rev-vdW-DF2": 0.0, "r²SCAN+rVV10": 0.0, "optB88-vdW": 0.0, "RPBE": 0.0}, {"member": "Al(CH3CH(CH2)CH3)3", "note": "As the precursor lands, a ligand already lets go of much of its hold on the metal, so its binding includes that, and its first barriers aren't those of the whole molecule. Whether a search finds such a form is partly chance, and can make similar precursors' binding differ by over 2 eV. The precursor's carbon has no sink in the model's main runs, so any that stays shuts the face, and limits the growth by assumption. A lack of deposition by the precursor alone, or a window's upper end, is therefore no sign that it's stable. In the other limit, if its carbon can also become graphite with no barrier, which may be too easy, the precursor alone still stops up to 650 °C in rev-vdW-DF2. Other residues, or fragments that don't reach bare C, can still shut the face, so that is no sign of stability either. Each functional takes free Ni(tmeda)Cl2 at its own lowest spin, with 0 unpaired electrons in rev-vdW-DF2, but 2 in r²SCAN+rVV10 and 2 in RPBE. On the face they all began from rev-vdW-DF2's spin, so one that favours another may bind it too weakly, by up to several tenths of an eV. At 200 °C in rev-vdW-DF2 the cycles don't settle, but swing, and their mean is given. Such swings need the model's uniform layer, and may not be real. In rev-vdW-DF2 at 200 °C a dose converts or removes nearly all of the main solid in the one layer within reach, so with a deeper reach it might go on. Near or below the simulated amounts of C*, DFT's layers rebuild the face or react, so their saturation is unsure, and a real face may go on reacting.", "rev-vdW-DF2": 0.0, "r²SCAN+rVV10": 0.0, "optB88-vdW": 0.0, "RPBE": 0.0}, {"member": "Al(N(CH3)2)3 and then H2", "note": "As the precursor lands, a ligand already lets go of much of its hold on the metal, so its binding includes that, and its first barriers aren't those of the whole molecule. Whether a search finds such a form is partly chance, and can make similar precursors' binding differ by over 2 eV. The precursor's carbon has no sink in the model's main runs, so any that stays shuts the face, and limits the growth by assumption. A lack of deposition by the precursor alone, or a window's upper end, is therefore no sign that it's stable. In the other limit, if its carbon can also become graphite with no barrier, which may be too easy, the precursor alone still stops up to 650 °C in rev-vdW-DF2. Other residues, or fragments that don't reach bare C, can still shut the face, so that is no sign of stability either. Each functional takes free Ni(tmeda)Cl2 at its own lowest spin, with 0 unpaired electrons in rev-vdW-DF2, but 2 in r²SCAN+rVV10 and 2 in RPBE. On the face they all began from rev-vdW-DF2's spin, so one that favours another may bind it too weakly, by up to several tenths of an eV. Growth counts as self-limited at 550 to 650 °C in rev-vdW-DF2; 625 to 650 °C in r²SCAN+rVV10, though it's unlimited at a lower temperature. Only thresholds tell the two apart, so it may still rise in step with the dose. Growth counts as self-limited at 475 and 525 to 550 °C in optB88-vdW, but may not be saturated, since at up to 100 K less the deposit rises steeply with a longer dose. At 400 °C in RPBE the cycles don't settle, but swing, and their mean is given. Such swings need the model's uniform layer, and may not be real. In rev-vdW-DF2 at 325 to 400 °C a dose converts or removes nearly all of the main solid in the one layer within reach, so with a deeper reach it might go on.", "rev-vdW-DF2": 0.0, "r²SCAN+rVV10": 0.0, "optB88-vdW": 0.0, "RPBE": 0.0}, {"member": "AlCl3 and then H2", "note": "As the precursor lands, a ligand already lets go of much of its hold on the metal, so its binding includes that, and its first barriers aren't those of the whole molecule. Whether a search finds such a form is partly chance, and can make similar precursors' binding differ by over 2 eV. The precursor's carbon has no sink in the model's main runs, so any that stays shuts the face, and limits the growth by assumption. A lack of deposition by the precursor alone, or a window's upper end, is therefore no sign that it's stable. In the other limit, if its carbon can also become graphite with no barrier, which may be too easy, the precursor alone still stops up to 650 °C in rev-vdW-DF2. Other residues, or fragments that don't reach bare C, can still shut the face, so that is no sign of stability either. Each functional takes free Ni(tmeda)Cl2 at its own lowest spin, with 0 unpaired electrons in rev-vdW-DF2, but 2 in r²SCAN+rVV10 and 2 in RPBE. On the face they all began from rev-vdW-DF2's spin, so one that favours another may bind it too weakly, by up to several tenths of an eV.", "rev-vdW-DF2": 0.0, "r²SCAN+rVV10": 0.0, "optB88-vdW": 0.0, "RPBE": 0.0}, {"member": "AlH(CH3)2", "note": "With shared crowding, 25 K. As the precursor lands, a ligand already lets go of much of its hold on the metal, so its binding includes that, and its first barriers aren't those of the whole molecule. Whether a search finds such a form is partly chance, and can make similar precursors' binding differ by over 2 eV. The precursor's carbon has no sink in the model's main runs, so any that stays shuts the face, and limits the growth by assumption. A lack of deposition by the precursor alone, or a window's upper end, is therefore no sign that it's stable. In the other limit, if its carbon can also become graphite with no barrier, which may be too easy, the precursor alone still stops up to 650 °C in rev-vdW-DF2. Other residues, or fragments that don't reach bare C, can still shut the face, so that is no sign of stability either. Each functional takes free Ni(tmeda)Cl2 at its own lowest spin, with 0 unpaired electrons in rev-vdW-DF2, but 2 in r²SCAN+rVV10 and 2 in RPBE. On the face they all began from rev-vdW-DF2's spin, so one that favours another may bind it too weakly, by up to several tenths of an eV. In rev-vdW-DF2 at 375 to 400 °C a dose converts or removes nearly all of the main solid in the one layer within reach, so with a deeper reach it might go on.", "rev-vdW-DF2": 0.0, "r²SCAN+rVV10": 0.0, "optB88-vdW": 0.0, "RPBE": 0.0}, {"member": "AlH3(N(CH3)3)", "note": "As the precursor lands, a ligand already lets go of much of its hold on the metal, so its binding includes that, and its first barriers aren't those of the whole molecule. Whether a search finds such a form is partly chance, and can make similar precursors' binding differ by over 2 eV. The precursor's carbon has no sink in the model's main runs, so any that stays shuts the face, and limits the growth by assumption. A lack of deposition by the precursor alone, or a window's upper end, is therefore no sign that it's stable. In the other limit, if its carbon can also become graphite with no barrier, which may be too easy, the precursor alone still stops up to 650 °C in rev-vdW-DF2. Other residues, or fragments that don't reach bare C, can still shut the face, so that is no sign of stability either. No calculated solid limits how fast AlHCl2 can leave, so that volatility is assumed. AlCl3 leaves as fast as its vapour pressure in the model allows at 50 °C in r²SCAN+rVV10; 50 to 75 °C in optB88-vdW. That rate is an upper bound, and the pressure can be several powers of ten off, so any etching, onset or end of growth there is unsure. Each functional takes free Ni(tmeda)Cl2 at its own lowest spin, with 0 unpaired electrons in rev-vdW-DF2, but 2 in r²SCAN+rVV10 and 2 in RPBE. On the face they all began from rev-vdW-DF2's spin, so one that favours another may bind it too weakly, by up to several tenths of an eV. In rev-vdW-DF2 at 100 to 150 and 200 to 400 °C a dose converts or removes nearly all of the main solid in the one layer within reach, so with a deeper reach it might go on.", "rev-vdW-DF2": 0.0, "r²SCAN+rVV10": 0.0, "optB88-vdW": 0.0, "RPBE": 0.0}, {"member": "AlI3 and then H2", "note": "As the precursor lands, a ligand already lets go of much of its hold on the metal, so its binding includes that, and its first barriers aren't those of the whole molecule. Whether a search finds such a form is partly chance, and can make similar precursors' binding differ by over 2 eV. The precursor's carbon has no sink in the model's main runs, so any that stays shuts the face, and limits the growth by assumption. A lack of deposition by the precursor alone, or a window's upper end, is therefore no sign that it's stable. In the other limit, if its carbon can also become graphite with no barrier, which may be too easy, the precursor alone still stops up to 650 °C in rev-vdW-DF2. Other residues, or fragments that don't reach bare C, can still shut the face, so that is no sign of stability either. Each functional takes free Ni(tmeda)Cl2 at its own lowest spin, with 0 unpaired electrons in rev-vdW-DF2, but 2 in r²SCAN+rVV10 and 2 in RPBE. On the face they all began from rev-vdW-DF2's spin, so one that favours another may bind it too weakly, by up to several tenths of an eV.", "rev-vdW-DF2": 0.0, "r²SCAN+rVV10": 0.0, "optB88-vdW": 0.0, "RPBE": 0.0}], "agreement": {"margin": 25.0, "all methods but RPBE": {"on_each_member's_sign": {"agree": 0, "disagree": 0, "too_close_to_tell": 10}, "on_each_pair's_order": {"agree": 0, "disagree": 0, "too_close_to_tell": 45}}, "all methods": {"on_each_member's_sign": {"agree": 0, "disagree": 0, "too_close_to_tell": 10}, "on_each_pair's_order": {"agree": 0, "disagree": 0, "too_close_to_tell": 45}}, "r²SCAN+rVV10 against rev-vdW-DF2": {"on_each_member's_sign": {"agree": 0, "disagree": 0, "too_close_to_tell": 10}, "on_each_pair's_order": {"agree": 0, "disagree": 0, "too_close_to_tell": 45}, "mean_difference": 0.0, "mean_absolute_difference_as_percent_of_the_mean_size": null, "mean_absolute_difference_in_changes_between_members_as_percent_of_their_mean_size": null}, "optB88-vdW against rev-vdW-DF2": {"on_each_member's_sign": {"agree": 0, "disagree": 0, "too_close_to_tell": 10}, "on_each_pair's_order": {"agree": 0, "disagree": 0, "too_close_to_tell": 45}, "mean_difference": 0.0, "mean_absolute_difference_as_percent_of_the_mean_size": null, "mean_absolute_difference_in_changes_between_members_as_percent_of_their_mean_size": null}, "RPBE against rev-vdW-DF2": {"on_each_member's_sign": {"agree": 0, "disagree": 0, "too_close_to_tell": 10}, "on_each_pair's_order": {"agree": 0, "disagree": 0, "too_close_to_tell": 45}, "mean_difference": 0.0, "mean_absolute_difference_as_percent_of_the_mean_size": null, "mean_absolute_difference_in_changes_between_members_as_percent_of_their_mean_size": null}}}]}